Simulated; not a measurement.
{"material": "amorphous Si₇₆Sc₁₉Ti₅ oxide", "family": "silicate, aluminate and oxynitride glasses", "design": {"Al": 0, "Mg": 0, "Sr": 0, "La": 0, "Y": 0, "Sc": 19, "Ta": 0, "Ti": 5, "nitrogen": 0}, "nominal_atomic_percent": {"Si": 26.16, "Sc": 6.54, "Ti": 1.72, "O": 65.58}, "method": "One small cell of this glass, which a learned potential quenched from the melt. r²SCAN in the DFT code relaxed the atoms without spin, in a cell whose volume the potential had set, and HSE06 was run on the result. A gap lies between a cell's highest filled and lowest empty levels at Γ, so tail and defect states count. The formation energy is from the elements' crystals and O₂ and N₂ molecules, with no correction. The quench is many orders of magnitude faster than any real melt's, and the glass has no hydrogen or pores, so a deposited film may be denser or lighter. This composition may crystallise or unmix when it is really melted.", "check_against_measurements": "None of these values has been checked against measurements.", "atoms_in_the_cell": {"O": 53, "Sc": 6, "Si": 21, "Ti": 1}, "shows_crystalline_order": false, "formation_energy_ev_per_atom": -3.04, "r2scan_gap_ev": 3.236, "hse06_gap_ev": 4.511, "relaxation": {"converged": true, "steps": 14, "energy_change_ev": -0.308, "largest_force_left_ev_per_angstrom": 0.04}, "structure_from_the_learned_potential": {"cubic_cell_side_angstrom": 10.654, "positions_angstrom": {"O": [[2.221, 0.62, 0.138], [4.951, 10.601, 0.277], [3.388, 4.543, 8.912], [4.808, 3.03, 7.285], [6.923, 1.704, 7.654], [2.561, 3.935, 4.483], [1.865, 5.965, 2.984], [8.603, 10.444, 1.592], [4.343, 5.891, 1.853], [1.602, 6.555, 8.854], [7.961, 0.263, 9.556], [9.539, 6.476, 1.447], [5.24, 0.888, 5.689], [3.481, 0.009, 2.417], [6.305, 4.74, 3.11], [5.649, 7.281, 3.643], [6.403, 7.071, 8.386], [10.369, 10.355, 10.226], [9.59, 2.212, 5.304], [8.205, 2.981, 3.178], [8.701, 0.047, 4.303], [1.664, 8.25, 6.85], [8.715, 8.318, 3.237], [1.893, 9.367, 9.187], [8.119, 5.184, 7.388], [5.647, 9.634, 8.196], [0.049, 3.82, 7.149], [6.856, 6.72, 1.371], [8.166, 5.922, 9.902], [9.493, 4.816, 4.577], [6.076, 4.549, 9.004], [2.194, 5.445, 0.461], [0.981, 1.426, 8.587], [0.443, 10.549, 5.392], [2.667, 7.892, 1.38], [9.897, 7.045, 6.37], [6.525, 9.924, 3.178], [1.233, 5.892, 5.588], [3.778, 9.104, 4.553], [8.442, 8.439, 10.599], [0.338, 3.044, 3.263], [3.84, 7.778, 8.372], [6.528, 3.099, 5.202], [2.271, 1.376, 4.239], [3.633, 6.403, 4.928], [2.694, 2.869, 2.057], [0.728, 8.103, 4.327], [0.87, 3.957, 9.501], [9.067, 0.339, 7.009], [4.761, 2.411, 9.872], [5.579, 2.138, 2.82], [9.289, 2.392, 8.783], [5.394, 7.869, 6.192]], "Sc": [[5.762, 0.539, 9.308], [4.004, 1.745, 1.191], [4.999, 0.229, 3.813], [9.967, 6.873, 3.281], [1.951, 10.088, 4.207], [3.287, 9.632, 0.739]], "Si": [[2.243, 7.975, 8.344], [1.969, 2.753, 3.482], [2.013, 5.118, 9.566], [6.605, 3.197, 3.544], [5.859, 2.176, 6.378], [0.182, 2.888, 8.491], [2.791, 6.326, 1.646], [4.606, 7.717, 4.808], [1.17, 0.176, 9.653], [8.858, 9.999, 0.056], [8.403, 1.18, 8.193], [2.385, 5.515, 4.484], [9.575, 3.224, 4.032], [5.82, 6.158, 2.487], [8.272, 6.898, 0.542], [8.112, 9.807, 3.071], [4.742, 3.653, 8.795], [5.34, 8.125, 7.783], [9.665, 0.573, 5.472], [7.181, 5.685, 8.646], [0.714, 7.463, 5.814]], "Ti": [[9.675, 5.178, 6.442]]}}, "structure_relaxed_by_dft": {"cubic_cell_side_angstrom": 10.654, "positions_angstrom": {"O": [[2.259, 0.294, 10.618], [5.13, 0.084, 0.354], [3.317, 4.526, 8.832], [4.776, 3.037, 7.299], [6.901, 1.753, 7.709], [2.549, 3.825, 4.298], [1.908, 5.99, 2.858], [8.654, 10.463, 1.616], [4.416, 5.831, 1.876], [1.501, 6.499, 8.783], [7.888, 0.28, 9.573], [9.583, 6.476, 1.357], [5.231, 0.934, 5.731], [3.711, 0.208, 2.461], [6.383, 4.77, 3.194], [5.646, 7.295, 3.695], [6.334, 7.184, 8.45], [10.298, 10.39, 10.195], [9.794, 2.176, 5.281], [8.21, 2.899, 3.251], [9.071, 10.603, 4.289], [1.904, 7.993, 6.652], [8.797, 8.27, 3.181], [1.501, 9.296, 8.798], [8.019, 5.286, 7.392], [5.465, 9.7, 8.198], [10.628, 3.874, 7.232], [6.901, 6.74, 1.45], [8.098, 5.964, 9.91], [9.377, 4.758, 4.67], [5.983, 4.651, 8.993], [2.298, 5.481, 0.389], [0.94, 1.434, 8.594], [0.563, 10.499, 5.833], [2.866, 7.919, 1.313], [10.006, 7.005, 6.433], [6.714, 9.964, 3.34], [1.139, 5.794, 5.31], [3.775, 9.076, 4.488], [8.386, 8.474, 10.626], [0.25, 3.235, 3.111], [3.74, 7.817, 8.535], [6.585, 3.133, 5.295], [1.797, 1.261, 3.948], [3.609, 6.305, 4.854], [2.666, 2.796, 1.909], [0.726, 8.158, 4.309], [0.842, 3.938, 9.569], [9.01, 0.401, 7.025], [4.781, 2.484, 9.899], [5.621, 2.184, 2.943], [9.251, 2.416, 8.847], [5.197, 7.831, 6.269]], "Sc": [[5.694, 0.604, 9.301], [4.273, 1.877, 1.339], [5.113, 0.158, 3.911], [10.044, 6.851, 3.17], [1.868, 10.051, 4.476], [3.505, 9.726, 0.896]], "Si": [[2.149, 7.913, 8.264], [1.825, 2.717, 3.274], [1.977, 5.109, 9.532], [6.653, 3.233, 3.646], [5.86, 2.208, 6.424], [0.145, 2.887, 8.547], [2.902, 6.353, 1.577], [4.527, 7.662, 4.821], [1.104, 0.063, 9.536], [8.818, 10.031, 0.067], [8.364, 1.212, 8.24], [2.382, 5.414, 4.323], [9.587, 3.216, 4.051], [5.861, 6.164, 2.55], [8.26, 6.931, 0.549], [8.281, 9.804, 3.109], [4.698, 3.685, 8.796], [5.197, 8.168, 7.85], [9.813, 0.564, 5.586], [7.093, 5.777, 8.664], [0.77, 7.354, 5.717]], "Ti": [[9.585, 5.189, 6.494]]}}, "run_times": ["a learned potential's quench at 7 K/ps in LAMMPS, 4 melts to a run, 4 runs (398 to 401 atoms): 3,790 to 4,276 s each on 4 vCPUs (AMD EPYC).", "a learned potential's quench of 6 small cells in LAMMPS (81 atoms): 257 s on 4 vCPUs (AMD EPYC).", "r²SCAN relaxation, 6 runs (79 to 81 atoms): 36 to 146 s each on 16 vCPUs (AMD EPYC, Intel Xeon).", "r²SCAN single point, 6 runs (79 to 81 atoms): 6 to 16 s each on 16 vCPUs (AMD EPYC, Intel Xeon).", "HSE06 single point, 6 runs (79 to 81 atoms): 17 to 35 s each on 16 vCPUs (AMD EPYC, Intel Xeon)."]}